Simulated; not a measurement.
{"material": "I4/mmm Ba₂ZrO₄(001) on R-3m RbHoS₂(0001)", "family": "junctions of semiconductors and insulators", "design": {"substrate": "RbHoS2", "film": "Ba2ZrO4", "fit": 1}, "method": "One abrupt interface between two stoichiometric slabs in vacuum, at 0 K, with the film strained to the substrate. Indices are on the axes of each space group's standard setting. Each crystal was relaxed beforehand in r²SCAN+rVV10 in VASP. The learned potential PET-MAD ranked its faces and endings, and with D3 chose the arrangement, and but for magnetic metals and some other magnets set the film's thinning and inner displacements and each slab's far face, which DFT holds as they are. r²SCAN+rVV10 in our DFT code (PAW, 480 eV, dipole correction) relaxed up to 6 Å on each side of the interface, and the same atoms of each slab alone, for up to three pairs of endings. The values are those of the pair with the highest work of separation less the cost of its two cuts, which is the potential's less what the bare slabs gain in DFT. Band edges are those of the unstrained bulk crystals in HSE06, plus any spin–orbit shift from r²SCAN in VASP, lined up by the atoms' potentials in each slab's middle, and followed to the interface along any field there.", "check_against_measurements": {"summary": "The valence offsets were compared with published measurements on 103 pairs, whatever face was measured, and the conduction offsets on 40, many of them derived from measured gaps. They were 0.91 and 0.93 eV off (root mean square). Half of the valence offsets were within 0.38 eV, but 19 missed by over 1 eV, and the worst by 3.9 eV. Sorted afterwards, those with a face that is said to be made neutral by a partly filled plane, or with a warning of a field, did no better than predicting no change, and those with a gap of over 6 eV were about 1.2 eV off. The work and the dipole are unchecked. About a fifth of the library was added after this comparison: most of its magnets, ordered alloys and semimetals, every crystal of over 24 atoms, and those with Pr, Nd or a noble gas.", "properties": {"valence offset": {"bar": "missed, with a mean error in a change of 0.92 eV, against a bar of 0.35 and 1.76 for predicting no change", "least_change_taken_as_resolved": "0.95 eV"}, "conduction offset": {"bar": "missed, with a mean error in a change of 0.70 eV, against a bar of 0.35 and 1.42 for predicting no change", "least_change_taken_as_resolved": "0.95 eV"}}}, "known_limit": "Where our DFT code holds a lanthanide's 4f shell in the core, it uses pslibrary's PAW files with an added f projector. That projector was set by agreement with VASP, so a repeat in VASP isn't wholly independent. Our DFT code often warns that a k-mesh, which is shifted off Γ, lacks the crystal's symmetry. For 107 bulk crystals with that warning, the HSE06 gaps were within 0.1 eV of VASP's. Its effect on the slabs is untested.", "warnings": ["The 4f electrons of Ho are held in the core, as for a trivalent atom, by pslibrary's PAW files with an added f projector that was set by agreement with VASP.", "Nothing tests how far the two crystals would react in time, or whether this interface could be grown. Other faces, endings or oxygen contents can give very different values."], "caution": "Some of these results are doubtful; see the notes after them.", "substrate": {"formula": "RbHoS2", "space_group": "R-3m", "lattice_lengths_A": [4.022, 4.022, 22.815], "face": "(0001)", "cells_in_the_ending": 2, "outer_planes_before_relaxing": "Rb, S₂ at 2.3 Å", "on_the_relaxed_bare_face": "each element's outermost atom lies at a depth of 0.0 Å for Rb, 2.0 Å for S and 3.5 Å for Ho", "hse06_gap_eV": 3.16, "r2scan_rvv10_gap_without_spin_orbit_coupling_eV": 2.62, "spin_orbit_coupling_included": true, "bare_ionisation_energy_eV": 2.09, "bare_electron_affinity_eV": -1.06}, "film": {"formula": "Ba2ZrO4", "space_group": "I4/mmm", "lattice_lengths_A": [4.182, 4.182, 13.431], "face": "(001)", "cells_in_the_ending": 1, "outer_planes_before_relaxing": "BaO, ZrO₂ at 2.1 Å", "on_the_relaxed_bare_face": "each element's outermost atom lies at a depth of 0.0 Å for O, 0.1 Å for Ba and 2.1 Å for Zr", "note": "The lattice lengths are the unstrained crystal's, and the bare levels the strained film's.", "hse06_gap_eV": 4.61, "r2scan_rvv10_gap_without_spin_orbit_coupling_eV": 3.61, "spin_orbit_coupling_included": true, "bare_ionisation_energy_eV": 4.6, "bare_electron_affinity_eV": -0.01}, "fit": "5 cells of Ba₂ZrO₄(001) on 6 of RbHoS₂(0001), with [010] along [11-20], in 84.1 Å² and 177 atoms; the film is strained by +0.0% and −3.8% in the plane and +1.6% along its normal", "values": {"valence_offset_eV": -2.2, "conduction_offset_eV": -0.74, "work_of_separation_J_per_m2": 0.26, "shortest_distance_across_A": 2.74, "interface_dipole_eV": 0.31, "alignment": "staggered (type II), with the lower conduction edge in Ba₂ZrO₄ and the higher valence edge in RbHoS₂"}, "standard_errors": {}, "definitions": {"valence_offset_eV": "The film's valence edge less the substrate's.", "conduction_offset_eV": "The film's conduction edge less the substrate's.", "work_of_separation_J_per_m2": "The energy to part the interface into two relaxed slabs, with the film still strained.", "shortest_distance_across_A": "The shortest distance between an atom of the substrate and one of the film.", "interface_dipole_eV": "How far joining raises the film's levels against the substrate's, from where a common vacuum level puts them."}, "search": ["the learned potential PET-MAD, with D3's dispersion, relaxed 32 placings, and has a work of separation of 0.18 J/m² for this one", "RbHoS₂(0001) is made neutral by a partly filled outer plane, and ends, before relaxing and in 2 cells of its face, in Rb, S₂ at 2.3 Å", "Ba₂ZrO₄ ends, before relaxing and in one cell of its face, in BaO, ZrO₂ at 2.1 Å", "the potential has no spin, and was given Y in place of Ho"], "other_endings": [], "bonding": "shortest distance across 2.74 Å (O–Rb, the film's atom first); contacts within 1.17 times their covalent radii and 0.7 Å of both atoms' shortest: O–Rb 3.6 per nm² at 2.74–3.12 Å, Ba–Rb 2.4 per nm² at 3.48–3.60 Å", "structure": {"cell_A": [[-2.011, 3.484, 0.0], [-18.101, -10.451, 0.0], [0.0, 0.0, 56.0]], "symbols": "Rb S S Ho Ho S S Rb Rb S S Ho Ho S S Rb Rb S S Ho Ho S S Rb Rb S S Ho Ho S S Rb Rb S S Ho Ho S S Rb Rb S S Ho Ho S S Rb Rb S S Ho Ho S S Rb Rb S S Ho Ho S S Rb Rb S S Ho Ho S S Rb O Ba Zr O O Ba O O Ba Zr O O Ba O O Ba Zr O O Ba O O Ba Zr O O Ba O O Ba Zr O O Ba O O Ba Zr O O Ba O O Ba Zr O O Ba O O Ba Zr O O Ba O O Ba Zr O O Ba O O Ba Zr O O Ba O O Ba Zr O O Ba O O Ba Zr O O Ba O O Ba Zr O O Ba O O Ba Zr O O Ba O O Ba Zr O O Ba O", "substrate_atoms": 72, "positions_from_the_learned_potential_A": [[-4.05, -0.01, 6.64], [-6.03, -1.16, 8.72], [-2.02, -1.16, 8.7], [-2.0, 1.17, 10.17], [-4.04, -2.33, 10.21], [-4.01, 0.01, 11.68], [-0.02, -0.01, 11.68], [-4.02, 2.32, 13.99], [-6.03, -1.16, 13.99], [-6.03, 1.16, 16.33], [-2.01, 1.16, 16.33], [-2.01, 3.48, 17.8], [-4.02, -0.0, 17.8], [-4.02, 2.32, 19.26], [-6.03, -1.16, 19.26], [-2.01, 1.16, 21.6], [-6.03, 1.16, 21.6], [-3.99, -0.01, 23.92], [-20.08, -6.96, 23.95], [-6.06, -1.18, 25.38], [-3.97, 2.31, 25.42], [-1.96, 1.12, 26.94], [-6.07, 1.13, 26.86], [-4.04, -0.01, 28.81], [-10.08, -3.5, 6.64], [-12.07, -4.64, 8.72], [-8.05, -4.65, 8.7], [-8.03, -2.32, 10.17], [-10.08, -5.82, 10.21], [-10.05, -3.47, 11.68], [-6.05, -3.49, 11.68], [-10.06, -1.16, 13.99], [-12.07, -4.64, 13.99], [-12.07, -2.32, 16.33], [-8.04, -2.32, 16.33], [-8.04, -0.0, 17.8], [-10.06, -3.48, 17.8], [-10.06, -1.16, 19.26], [-12.07, -4.64, 19.26], [-8.04, -2.32, 21.6], [-12.07, -2.32, 21.6], [-10.06, -3.48, 23.88], [-8.04, 0.0, 23.86], [-12.09, -4.64, 25.37], [-8.04, -4.63, 25.36], [-8.05, -2.32, 26.8], [-10.11, -5.81, 26.89], [-10.06, -3.43, 28.82], [-16.11, -6.98, 6.64], [-18.1, -8.13, 8.72], [-14.09, -8.13, 8.7], [-14.07, -5.8, 10.17], [-16.11, -9.3, 10.21], [-16.08, -6.96, 11.68], [-12.08, -6.97, 11.68], [-16.09, -4.64, 13.99], [-18.1, -8.13, 13.99], [-18.1, -5.81, 16.33], [-14.08, -5.81, 16.33], [-14.08, -3.48, 17.8], [-16.09, -6.97, 17.8], [-16.09, -4.64, 19.26], [-18.1, -8.13, 19.26], [-14.08, -5.81, 21.6], [-18.1, -5.81, 21.6], [-16.12, -6.97, 23.89], [-12.06, -6.94, 23.85], [-18.09, -8.13, 25.48], [-14.06, -8.1, 25.34], [-14.05, -5.78, 26.76], [-16.04, -9.23, 26.93], [-15.9, -6.76, 28.88], [-3.73, 0.47, 49.36], [-0.9, -0.22, 49.27], [-3.73, 0.47, 47.27], [-2.75, -1.29, 47.25], [-1.92, 1.51, 47.28], [-0.91, -0.23, 45.22], [-3.73, 0.47, 45.1], [-0.91, -0.23, 42.59], [-3.72, 0.47, 42.47], [-0.91, -0.23, 40.45], [-1.92, 1.51, 40.45], [-2.72, -1.27, 40.45], [-3.72, 0.47, 38.42], [-0.91, -0.23, 38.31], [-3.71, 0.48, 35.75], [-0.96, -0.24, 35.68], [-3.72, 0.49, 33.54], [-2.78, -1.29, 33.64], [-1.91, 1.51, 33.54], [-0.82, -0.08, 31.52], [-3.75, 0.48, 31.48], [-18.21, -7.89, 49.36], [-15.39, -8.58, 49.27], [-18.21, -7.89, 47.27], [-17.23, -9.65, 47.25], [-16.4, -6.85, 47.28], [-15.39, -8.59, 45.22], [-18.21, -7.89, 45.1], [-15.39, -8.59, 42.59], [-18.2, -7.89, 42.47], [-15.39, -8.59, 40.45], [-16.4, -6.85, 40.45], [-17.2, -9.64, 40.45], [-18.2, -7.89, 38.42], [-15.39, -8.59, 38.31], [-18.24, -7.91, 35.78], [-15.36, -8.57, 35.69], [-18.22, -7.89, 33.68], [-17.22, -9.64, 33.61], [-16.4, -6.85, 33.68], [-15.43, -8.64, 31.74], [-18.15, -7.86, 31.54], [-14.59, -5.8, 49.36], [-11.77, -6.49, 49.27], [-14.59, -5.8, 47.27], [-13.61, -7.56, 47.25], [-12.78, -4.76, 47.28], [-11.77, -6.5, 45.22], [-14.59, -5.8, 45.1], [-11.77, -6.5, 42.59], [-14.58, -5.8, 42.47], [-11.77, -6.5, 40.45], [-12.78, -4.76, 40.45], [-13.58, -7.55, 40.45], [-14.58, -5.8, 38.42], [-11.77, -6.5, 38.31], [-14.55, -5.78, 35.75], [-11.76, -6.5, 35.67], [-14.57, -5.8, 33.6], [-13.61, -7.56, 33.6], [-12.78, -4.77, 33.5], [-11.77, -6.53, 31.51], [-14.67, -5.84, 31.49], [-10.97, -3.71, 49.36], [-8.15, -4.4, 49.27], [-10.97, -3.71, 47.27], [-9.99, -5.47, 47.25], [-9.16, -2.67, 47.28], [-8.15, -4.41, 45.22], [-10.97, -3.71, 45.1], [-8.15, -4.41, 42.59], [-10.96, -3.71, 42.47], [-8.15, -4.41, 40.45], [-9.16, -2.67, 40.45], [-9.96, -5.46, 40.45], [-10.96, -3.71, 38.42], [-8.15, -4.41, 38.31], [-11.01, -3.74, 35.75], [-8.2, -4.44, 35.7], [-10.97, -3.72, 33.58], [-9.95, -5.45, 33.62], [-9.15, -2.68, 33.64], [-8.03, -4.37, 31.72], [-10.96, -3.7, 31.49], [-7.35, -1.62, 49.36], [-4.53, -2.31, 49.27], [-7.35, -1.62, 47.27], [-6.37, -3.38, 47.25], [-5.54, -0.58, 47.28], [-4.53, -2.32, 45.22], [-7.35, -1.62, 45.1], [-4.53, -2.32, 42.59], [-7.34, -1.62, 42.47], [-4.53, -2.32, 40.45], [-5.54, -0.58, 40.45], [-6.34, -3.36, 40.45], [-7.34, -1.62, 38.42], [-4.53, -2.32, 38.31], [-7.34, -1.63, 35.81], [-4.47, -2.28, 35.69], [-7.33, -1.63, 33.72], [-6.35, -3.38, 33.64], [-5.55, -0.58, 33.6], [-4.63, -2.41, 31.65], [-7.37, -1.64, 31.58]], "relaxed_positions_A": [[-4.05, -0.01, 6.64], [-6.03, -1.16, 8.72], [-2.02, -1.16, 8.7], [-2.0, 1.17, 10.17], [-4.04, -2.33, 10.21], [-4.01, 0.01, 11.68], [-0.02, -0.01, 11.68], [-4.02, 2.32, 13.99], [-6.03, -1.16, 13.99], [-6.03, 1.16, 16.33], [-2.01, 1.16, 16.33], [-2.01, 3.48, 17.8], [-4.02, 0.0, 17.8], [-4.02, 2.32, 19.26], [-6.03, -1.16, 19.26], [-2.01, 1.16, 21.6], [-6.03, 1.16, 21.6], [-4.01, 0.03, 23.96], [-20.1, -6.93, 23.98], [-6.07, -1.17, 25.39], [-4.0, 2.36, 25.42], [-2.0, 1.2, 26.94], [-6.07, 1.16, 26.84], [-4.06, 0.0, 28.81], [-10.08, -3.5, 6.64], [-12.07, -4.64, 8.72], [-8.05, -4.65, 8.7], [-8.03, -2.32, 10.17], [-10.08, -5.82, 10.21], [-10.05, -3.47, 11.68], [-6.05, -3.49, 11.68], [-10.06, -1.16, 13.99], [-12.07, -4.64, 13.99], [-12.07, -2.32, 16.33], [-8.04, -2.32, 16.33], [-8.04, 0.0, 17.8], [-10.06, -3.48, 17.8], [-10.06, -1.16, 19.26], [-12.07, -4.64, 19.26], [-8.04, -2.32, 21.6], [-12.07, -2.32, 21.6], [-10.06, -3.47, 23.91], [-8.04, 0.02, 23.91], [-12.09, -4.63, 25.35], [-8.03, -4.62, 25.37], [-8.06, -2.31, 26.84], [-10.1, -5.8, 26.81], [-10.15, -3.49, 28.8], [-16.11, -6.98, 6.64], [-18.1, -8.13, 8.72], [-14.09, -8.13, 8.7], [-14.07, -5.8, 10.17], [-16.11, -9.3, 10.21], [-16.08, -6.96, 11.68], [-12.08, -6.97, 11.68], [-16.09, -4.64, 13.99], [-18.1, -8.13, 13.99], [-18.1, -5.81, 16.33], [-14.08, -5.81, 16.33], [-14.08, -3.48, 17.8], [-16.09, -6.97, 17.8], [-16.09, -4.64, 19.26], [-18.1, -8.13, 19.26], [-14.08, -5.81, 21.6], [-18.1, -5.81, 21.6], [-16.11, -6.95, 23.95], [-12.07, -6.95, 23.89], [-18.12, -8.1, 25.47], [-14.06, -8.09, 25.38], [-14.04, -5.76, 26.83], [-16.08, -9.23, 26.91], [-15.99, -6.82, 28.87], [-3.72, 0.42, 49.36], [-0.9, -0.28, 49.27], [-3.72, 0.42, 47.27], [-2.74, -1.34, 47.25], [-1.91, 1.46, 47.28], [-0.9, -0.28, 45.23], [-3.72, 0.42, 45.11], [-0.9, -0.28, 42.6], [-3.72, 0.42, 42.48], [-0.9, -0.28, 40.45], [-1.91, 1.46, 40.45], [-2.71, -1.33, 40.46], [-3.72, 0.42, 38.43], [-0.9, -0.28, 38.31], [-3.7, 0.44, 35.77], [-0.95, -0.31, 35.67], [-3.7, 0.43, 33.54], [-2.77, -1.35, 33.66], [-1.91, 1.47, 33.57], [-0.73, -0.24, 31.46], [-3.74, 0.46, 31.49], [-18.2, -7.94, 49.36], [-15.38, -8.64, 49.27], [-18.2, -7.94, 47.27], [-17.22, -9.7, 47.25], [-16.39, -6.9, 47.28], [-15.38, -8.64, 45.23], [-18.2, -7.94, 45.11], [-15.38, -8.64, 42.6], [-18.2, -7.94, 42.48], [-15.38, -8.64, 40.45], [-16.39, -6.9, 40.45], [-17.19, -9.69, 40.46], [-18.2, -7.94, 38.43], [-15.38, -8.64, 38.31], [-18.22, -7.96, 35.8], [-15.36, -8.64, 35.69], [-18.21, -7.96, 33.68], [-17.18, -9.69, 33.63], [-16.39, -6.91, 33.69], [-15.4, -8.68, 31.75], [-18.15, -7.92, 31.56], [-14.58, -5.85, 49.36], [-11.76, -6.55, 49.27], [-14.58, -5.85, 47.27], [-13.6, -7.61, 47.25], [-12.77, -4.81, 47.28], [-11.76, -6.55, 45.23], [-14.58, -5.85, 45.11], [-11.76, -6.55, 42.6], [-14.58, -5.85, 42.48], [-11.76, -6.55, 40.45], [-12.77, -4.81, 40.45], [-13.57, -7.6, 40.46], [-14.58, -5.85, 38.43], [-11.76, -6.55, 38.31], [-14.55, -5.84, 35.78], [-11.74, -6.54, 35.66], [-14.57, -5.85, 33.63], [-13.58, -7.61, 33.63], [-12.77, -4.81, 33.54], [-11.81, -6.59, 31.49], [-14.65, -5.9, 31.53], [-10.96, -3.76, 49.36], [-8.14, -4.46, 49.27], [-10.96, -3.76, 47.27], [-9.98, -5.52, 47.25], [-9.15, -2.72, 47.28], [-8.14, -4.46, 45.23], [-10.96, -3.76, 45.11], [-8.14, -4.46, 42.6], [-10.96, -3.76, 42.48], [-8.14, -4.46, 40.45], [-9.15, -2.72, 40.45], [-9.95, -5.51, 40.46], [-10.96, -3.76, 38.43], [-8.14, -4.46, 38.31], [-10.99, -3.78, 35.76], [-8.19, -4.49, 35.68], [-10.97, -3.77, 33.56], [-9.93, -5.49, 33.63], [-9.15, -2.72, 33.63], [-8.02, -4.41, 31.67], [-10.96, -3.75, 31.49], [-7.34, -1.67, 49.36], [-4.52, -2.37, 49.27], [-7.34, -1.67, 47.27], [-6.36, -3.43, 47.25], [-5.53, -0.63, 47.28], [-4.52, -2.37, 45.23], [-7.34, -1.67, 45.11], [-4.52, -2.37, 42.6], [-7.34, -1.67, 42.48], [-4.52, -2.37, 40.45], [-5.53, -0.63, 40.45], [-6.33, -3.42, 40.46], [-7.34, -1.67, 38.43], [-4.52, -2.37, 38.31], [-7.34, -1.67, 35.82], [-4.46, -2.33, 35.67], [-7.33, -1.67, 33.72], [-6.34, -3.42, 33.65], [-5.53, -0.63, 33.62], [-4.62, -2.45, 31.63], [-7.35, -1.67, 31.6]], "largest_force_eV_per_A": 0.064}, "notes_on_the_results": {"warnings": ["Alone, the slab of RbHoS₂ has states deep in its gap, as a face that isn't fully reconstructed does. Its bare levels, the dipole and the work may therefore be far from a real surface's, and so may the line-up where the crystals hardly bond.", "In the slab of Ba₂ZrO₄, the elements' potentials have shifted from the bulk's by amounts that differ by 0.30 eV, and their mean places its edges."]}, "run_times": ["structure search with the learned potential PET-MAD and D3 (177 atoms): 259 s on 16 vCPUs (AMD EPYC).", "r²SCAN+rVV10 potentials and edges of a bulk crystal in our DFT code, 2 runs (4 to 7 atoms): 5 to 8 s each on 16 vCPUs (AMD EPYC).", "HSE06 band edges of a bulk crystal in our DFT code (4 atoms): 28 s on 16 vCPUs (Intel Xeon).", "HSE06 band edges of a bulk crystal in our DFT code (7 atoms): 9 s on 16 vCPUs (AMD EPYC).", "r²SCAN+rVV10 relaxation of a slab in our DFT code, 3 runs (72 to 177 atoms): 175 to 1,895 s each on 16 vCPUs (Intel Xeon).", "r²SCAN+rVV10 single point of a slab in our DFT code, 3 runs (72 to 177 atoms): 107 to 611 s each on 16 vCPUs (Intel Xeon)."]}